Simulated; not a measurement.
{"formula": "Ti3Nb3Ge2", "space_group": "R32", "property": "magnetic ground state among collinear orders", "method": {"name": "r²SCAN", "program": "dft", "known_error": "On metals with no moment on V to Ni or in an f shell in our tests, it told rightly whether a magnet has a net moment or is an antiferromagnet in 4 of 7, gave moments to 7 of 18 that have no magnetic order, and made weak magnets' moments several times too large. Its competing phases and elements may have used any of our builds. Put on one zero, their energies agreed within 0.13 meV per atom in nine of ten, but about one magnetic run in fifty ended in another state."}, "notes": ["The moments are spins alone, and a site's is that within a sphere whose radius is about 0.4 of its atom's shortest bond.", "The polarisation is averaged over about 0.1 eV."], "caution": "Some of these results are doubtful; see the notes after them.", "values": {"magnetic_order": "ferromagnetic", "kind_of_order_is_decided_in_this_method": false, "net_moment_μB_per_formula_unit": 1.3, "magnetisation_T": 0.11, "site_moments_μB": {"Ti": 0.26}, "spin_polarisation_at_fermi_level_percent": 6, "list_of_orders": [{"order": "parallel spins", "energy_meV_per_magnetic_atom": 0}, {"order": "spins opposed in 1/3 of the Ti–Ti pairs at 3.10 Å", "energy_meV_per_magnetic_atom": 4.0}, {"order": "spins opposed in 2/3 of the Ti–Ti pairs at 3.10 Å", "energy_meV_per_magnetic_atom": 5.9}, {"order": "no moments", "energy_meV_per_magnetic_atom": 11.7}]}, "structure": {"cell": {"a": 7.198, "c": 8.831}, "sites": [["Ti", "9d", 0.7452, 0, 0], ["Nb", "9e", 0.2478, 0, 0.5], ["Ge", "6c", 0, 0, 0.2493]], "relaxed_in": "r²SCAN", "starting_structure": "a guess, made by putting other elements into another crystal's structure, and relaxing or resizing it with learned potentials"}, "ground_state": {"method": "r²SCAN", "program": "dft", "energy_above_hull_meV_per_atom": 95}, "notes_on_the_results": {"notes": ["By their coarse meshes of k-points, the list's energies can be several meV off.", "The magnetic order is undecided, since the lowest states are too close to rank with confidence. One of them has opposed spins and no net moment, and the values are for another. DFT often gives a metal weak moments that the real one lacks, so this one's may not be real.", "This is the lowest state found from seven collinear starts. The list's distances and energies, per Ti, are from rougher runs with fewer k-points, on the structure relaxed from parallel spins. With the two compared states relaxed and with the full k-points, the best other state lies 2.7 meV per Ti higher."]}}